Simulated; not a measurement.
{"series": "The 180° wall on (10-10), the zigzag inversion boundary IDB*, in AlN alloyed with Ca and Hf in the ratio 1:1, in arrangement 1", "what_changes": "the share of its Al that is replaced", "about": "These values are gathered from the members' own records, and the series may have further members that aren't given here. A pair of members is compared in the methods that have both. The methods disagree on it if two put it in opposite orders, each by more than any stated margin, and it's otherwise too close to tell if one is within that margin. Signs are counted likewise. A percentage is null where the mean size is within the margin. Agreement between methods doesn't show that they're right.", "quantities": [{"quantity": "the wall's energy, in mJ/m²", "methods_and_checks": ["Plane-wave PAW DFT at 0 K in the DFT code. The structures are r²SCAN+rVV10's, and the other methods are single points on those, scaled to their own lattices. No directly measured wall energy was found to check these against."], "members": [{"member": "7.4%", "r²SCAN+rVV10": 215.0, "r²SCAN": 204.0, "PBEsol": 210.0, "LDA": 221.0, "HSE06": 205.0}, {"member": "16.7%", "r²SCAN+rVV10": 192.0, "r²SCAN": 182.0, "PBEsol": 184.0, "LDA": 194.0, "HSE06": 180.0}, {"member": "33.3%", "r²SCAN+rVV10": 141.0, "r²SCAN": 135.0, "PBEsol": 131.0, "LDA": 138.0, "HSE06": 133.0}], "agreement": {"margin": 10.0, "all methods": {"on_each_member's_sign": {"agree": 3, "disagree": 0}, "on_each_pair's_order": {"agree": 3, "disagree": 0}}, "r²SCAN against r²SCAN+rVV10": {"on_each_member's_sign": {"agree": 3, "disagree": 0}, "on_each_pair's_order": {"agree": 3, "disagree": 0}, "mean_difference": -9.0, "mean_absolute_difference_as_percent_of_the_mean_size": 4.9, "mean_absolute_difference_in_changes_between_members_as_percent_of_their_mean_size": 6.8}, "PBEsol against r²SCAN+rVV10": {"on_each_member's_sign": {"agree": 3, "disagree": 0}, "on_each_pair's_order": {"agree": 3, "disagree": 0}, "mean_difference": -7.67, "mean_absolute_difference_as_percent_of_the_mean_size": 4.2, "mean_absolute_difference_in_changes_between_members_as_percent_of_their_mean_size": 6.8}, "LDA against r²SCAN+rVV10": {"on_each_member's_sign": {"agree": 3, "disagree": 0}, "on_each_pair's_order": {"agree": 3, "disagree": 0}, "mean_difference": 1.67, "mean_absolute_difference_as_percent_of_the_mean_size": 2.0, "mean_absolute_difference_in_changes_between_members_as_percent_of_their_mean_size": 12.2}, "HSE06 against r²SCAN+rVV10": {"on_each_member's_sign": {"agree": 3, "disagree": 0}, "on_each_pair's_order": {"agree": 3, "disagree": 0}, "mean_difference": -10.0, "mean_absolute_difference_as_percent_of_the_mean_size": 5.5, "mean_absolute_difference_in_changes_between_members_as_percent_of_their_mean_size": 5.4}}}, {"quantity": "the mean barrier to one step of the wall, in mJ/m²", "methods_and_checks": ["Plane-wave PAW DFT at 0 K in the DFT code. The structures are r²SCAN+rVV10's, and the other methods are single points on those, scaled to their own lattices. These barriers are for a periodic cell, and none has been checked against a measurement. In AlN eight defects' effects on one changed by 100% of their mean size, on average, in a cell of twice the area. The wall was held flat, so that all the rows of atoms in one plane reverse together. A wall that moves row by row meets lower barriers."], "members": [{"member": "7.4%", "r²SCAN+rVV10": 488.0, "r²SCAN": 487.0, "PBEsol": 446.0, "LDA": 468.0, "HSE06": 484.0}, {"member": "16.7%", "r²SCAN+rVV10": 402.0, "r²SCAN": 401.0, "PBEsol": 366.0, "LDA": 381.0, "HSE06": 398.0}, {"member": "33.3%", "r²SCAN+rVV10": 379.0, "r²SCAN": 378.0, "PBEsol": 345.0, "LDA": 358.0, "HSE06": 373.0}], "agreement": {"margin": 10.0, "all methods": {"on_each_member's_sign": {"agree": 3, "disagree": 0}, "on_each_pair's_order": {"agree": 3, "disagree": 0}}, "r²SCAN against r²SCAN+rVV10": {"on_each_member's_sign": {"agree": 3, "disagree": 0}, "on_each_pair's_order": {"agree": 3, "disagree": 0}, "mean_difference": -1.0, "mean_absolute_difference_as_percent_of_the_mean_size": 0.2, "mean_absolute_difference_in_changes_between_members_as_percent_of_their_mean_size": 0.0}, "PBEsol against r²SCAN+rVV10": {"on_each_member's_sign": {"agree": 3, "disagree": 0}, "on_each_pair's_order": {"agree": 3, "disagree": 0}, "mean_difference": -37.3, "mean_absolute_difference_as_percent_of_the_mean_size": 8.8, "mean_absolute_difference_in_changes_between_members_as_percent_of_their_mean_size": 7.3}, "LDA against r²SCAN+rVV10": {"on_each_member's_sign": {"agree": 3, "disagree": 0}, "on_each_pair's_order": {"agree": 3, "disagree": 0}, "mean_difference": -20.7, "mean_absolute_difference_as_percent_of_the_mean_size": 4.9, "mean_absolute_difference_in_changes_between_members_as_percent_of_their_mean_size": 0.9}, "HSE06 against r²SCAN+rVV10": {"on_each_member's_sign": {"agree": 3, "disagree": 0}, "on_each_pair's_order": {"agree": 3, "disagree": 0}, "mean_difference": -4.67, "mean_absolute_difference_as_percent_of_the_mean_size": 1.1, "mean_absolute_difference_in_changes_between_members_as_percent_of_their_mean_size": 1.8}}}]}